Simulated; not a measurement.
{"formula": "Sr4GeSi", "space_group": "R-3m", "property": "effective masses", "method": {"name": "r²SCAN without spin–orbit coupling or phonons, as the bare bands' conductivity masses, averaged over each edge's carriers at 300 K", "program": "The DFT code and BoltzTraP2 26.3.1", "known_error": "In our tests against HSE06 with spin–orbit coupling, r²SCAN's mean masses were 8% off for the electrons of 12 semiconductors and 13% off for the holes of nine, which were mostly too light."}, "notes": ["A carrier's mass is the harmonic mean over directions.", "The distance to the next band is the least at one k-point, among the states within 0.1 eV of the edge.", "Coordinates of k are in the reciprocal axes of the conventional cell."], "values": {"electron_mass_mₑ": 0.67, "electron_density_of_states_mass_mₑ": 1.4, "effective_density_of_conduction_states_at_300_K_per_cm3": 4e+19, "conduction_bottom_at": "zone-boundary point k = (0, 0.5, 1)", "distance_to_the_next_conduction_band_eV": 1.31, "hole_mass_mₑ": 1.7, "hole_masses_by_direction_mₑ": {"in the ab plane": 1.6, "along c": 1.7}, "hole_density_of_states_mass_mₑ": 5.5, "effective_density_of_valence_states_at_300_K_per_cm3": 3.2e+20, "valence_top_at": "zone-boundary point k = (0, 0.5, 1)", "distance_to_the_next_valence_band_eV": 0.0}, "structure": {"cell": {"a": 5.401, "c": 26.456}, "sites": [["Sr", "6c", 0, 0, 0.1251], ["Sr", "6c", 0, 0, 0.3751], ["Ge", "3a", 0, 0, 0], ["Si", "3b", 0, 0, 0.5]], "relaxed_in": "r²SCAN", "starting_structure": "a guess, made by putting other elements into another crystal's structure, and relaxing or resizing it with learned potentials"}, "ground_state": {"method": "r²SCAN", "program": "dft", "energy_above_hull_meV_per_atom": 7, "magnetic_order": "none"}, "notes_on_the_results": {"notes": ["Two bands meet at the valence top, to within 5 meV.", "The remaining notes are on the crystal's structure and ground state.", "At its size, the gap in r²SCAN is typically 20 to 40% too narrow, by our tests, and can be under half the real one."]}, "run_times": {"this_property": ["r²SCAN single point with band energies (6 atoms, 108 k-points, bands at 35 k-points): 7 s on 4 vCPUs (AMD EPYC).", "r²SCAN single point with band energies, 5 runs (6 atoms, 108 k-points): from 6 s (bands at 199 k-points) to 9 s (bands at 320 k-points) on 16 vCPUs (AMD EPYC), summing to 38 s.", "BoltzTraP2, band interpolation and Boltzmann transport (6 atoms, 5 bands, 703 irreducible k-points): 18 s on 4 vCPUs (AMD EPYC).", "Together these used 12 vCPU-minutes."]}}